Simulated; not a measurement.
{"formula": "Mg2Ta2O7", "space_group": "P-1", "property": "Raman spectrum", "method": {"name": "harmonic modes at Γ, from force constants, Born charges and Raman tensors by perturbation theory in r²SCAN, with Placzek's formula for a powder's areas at 532 nm and 300 K, off resonance", "program": "The DFT code, with our own scripts for the modes, their symmetries and their areas", "known_error": "In our tests on 40 insulators, half of 110 measured Raman lines were met within 1.4%, and nine in ten within 7%; the line of largest area was the one that is measured strongest in 8 of 10 crystals (whose spectra we took from memory), and no efficiency was set against a measured one."}, "notes": ["Strongest means of largest area. Widths aren't calculated, and a narrow line may stand taller.", "Only a few kinds of bond are examined in naming a mode's motion, so it may also stretch others.", "The values leave out spin–orbit coupling.", "The remaining notes are on the crystal's structure and ground state.", "In a wide-gap oxide of Ti, V, Nb, Ta, Mo or W, the gap in r²SCAN is typically 0 to 15% below the measured edge of absorption, by our tests."], "structure": {"cell": {"a": 5.26, "b": 5.095, "c": 5.429, "alpha": 102.3, "beta": 101.92, "gamma": 92.88}, "sites": [["Mg", "2i", 0.034, 0.3414, 0.252], ["Ta", "2i", 0.4194, 0.2073, 0.8087], ["O", "1f", 0.5, 0, 0.5], ["O", "2i", 0.1254, 0.3201, 0.6163], ["O", "2i", 0.2594, 0.9268, 0.9398], ["O", "2i", 0.3279, 0.4743, 0.1276]], "relaxed_in": "r²SCAN", "starting_structure": "a guess, made by putting other elements into another crystal's structure, and relaxing or resizing it with learned potentials"}, "values": {"lines_allowed_by_symmetry": 15, "strongest_line_cm-1": 834, "strongest_line_percent_of_area": 26, "strongest_line_efficiency_1e-9_per_cm_per_sr": 120, "total_efficiency_1e-9_per_cm_per_sr": 470, "lines": [{"frequency_cm-1": 107, "symmetry": "Ag", "area_percent_of_strongest": 62, "kinetic_energy_and_motion": "O 60%, Mg 31%"}, {"frequency_cm-1": 130, "symmetry": "Ag", "area_percent_of_strongest": 21, "kinetic_energy_and_motion": "Ta 88%"}, {"frequency_cm-1": 178, "symmetry": "Ag", "area_percent_of_strongest": 15, "kinetic_energy_and_motion": "Ta 61%, Mg 26%"}, {"frequency_cm-1": 219, "symmetry": "Ag", "area_percent_of_strongest": 14, "kinetic_energy_and_motion": "O 50%, Ta 41%"}, {"frequency_cm-1": 238, "symmetry": "Ag", "area_percent_of_strongest": 23, "kinetic_energy_and_motion": "Ta 62%, O 33%"}, {"frequency_cm-1": 281, "symmetry": "Ag", "area_percent_of_strongest": 35, "kinetic_energy_and_motion": "O 58%, Mg 32%"}, {"frequency_cm-1": 327, "symmetry": "Ag", "area_percent_of_strongest": 11, "kinetic_energy_and_motion": "O 77%, Mg 21%"}, {"frequency_cm-1": 388, "symmetry": "Ag", "area_percent_of_strongest": 6, "kinetic_energy_and_motion": "Mg 65%, O 21%"}, {"frequency_cm-1": 412, "symmetry": "Ag", "area_percent_of_strongest": 24, "kinetic_energy_and_motion": "Mg 56%, O 41%"}, {"frequency_cm-1": 455, "symmetry": "Ag", "area_percent_of_strongest": 10, "kinetic_energy_and_motion": "O 73%, Mg 27%; stretches Mg–O"}, {"frequency_cm-1": 497, "symmetry": "Ag", "area_percent_of_strongest": 25, "kinetic_energy_and_motion": "O 86%; stretches Ta–O"}, {"frequency_cm-1": 515, "symmetry": "Ag", "area_percent_of_strongest": 9, "kinetic_energy_and_motion": "O 94%; stretches Ta–O"}, {"frequency_cm-1": 697, "symmetry": "Ag", "area_percent_of_strongest": 16, "kinetic_energy_and_motion": "O 93%; stretches Ta–O and Mg–O"}, {"frequency_cm-1": 711, "symmetry": "Ag", "area_percent_of_strongest": 13, "kinetic_energy_and_motion": "O 96%; stretches Ta–O and Mg–O"}, {"frequency_cm-1": 834, "symmetry": "Ag", "area_percent_of_strongest": 100, "kinetic_energy_and_motion": "O 97%; stretches Ta–O"}], "optical_modes_by_where_symmetry_allows_them": {"Raman": "15Ag", "infrared": "15Au"}, "mean_electronic_permittivity": 3.68}, "ground_state": {"method": "r²SCAN", "program": "dft", "energy_above_hull_meV_per_atom": 41, "magnetic_order": "none"}, "notes_on_the_results": {"notes": ["In the vibration at 834 cm⁻¹, with the largest move of an atom taken as 0.1 Å, the first-order changes of length include 0.00 to +0.10 Å for Ta–O (1.87 to 2.18 Å long, and changing most at 1.87) and −0.07 to −0.03 Å for Mg–O (1.96 to 2.01 Å long, and changing most at 1.96).", "For the three strongest lines, the sites with at least 15% of the kinetic energy are: O2 (84%) in the Ag line at 834 cm⁻¹; O4 (34%), Mg (31%) and O2 (23%) in the Ag line at 107 cm⁻¹; O2 (39%), Mg (32%) and O3 (19%) in the Ag line at 281 cm⁻¹. An element's sites are numbered in the structure's order.", "A separate calculation of its harmonic spectrum, by frozen waves, found no imaginary mode at its own wavevectors.", "The remaining notes are on the crystal's structure and ground state.", "The crystal's relaxation began in space group P-1 with 22 atoms in the primitive cell, and ended within 0.03 Å of a smaller cell in that group."]}, "run_times": {"this_property": ["r²SCAN DFPT Γ-point phonons, permittivity and Born charges with their ground state (11 atoms, 75 k-points, further k-points of its own for the field's response): 35 s on 16 vCPUs (AMD EPYC).", "r²SCAN DFPT Raman tensors and χ⁽²⁾ with their ground state (11 atoms, 3×3×3 k-mesh, 4×4×4 k-mesh for the density and further k-points of its own for the field's response): 36 s on 16 vCPUs (AMD EPYC).", "Together these used 19 vCPU-minutes."]}}